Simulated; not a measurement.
{"formula": "Y2AgSi3", "space_group": "Imm2", "property": "orbital make-up of the electronic states", "method": {"name": "r²SCAN, with Löwdin's projections of the states", "program": "our DFT code", "known_error": "In our tests on 61 crystals, our DFT code and VASP agreed within 0.05 eV on a centre and 1 point on a share nine times in ten, but another choice of orbitals often changes a share by 10 to 60% of itself, and typically moves a centre by 0.1 eV, or by 0.3 for an early metal's d and 0.7 for a metal's p."}, "notes": ["Our DFT code projects the states on free atoms' orbitals, made orthogonal by Löwdin's method, and our own script averages over energy, so counts and shares are approximate.", "A shell's centre is the mean energy of the middle 80% of its filled states, over all its element's atoms, and its marks are the means around their 10% and 90% points. Its count includes its share of the bonds, so a formally empty shell has one too.", "Energies are from the Fermi level, and states are counted down to −12 eV, or −17 for Y 4d and Si 3p. A shell may have gaps between its marks, so its centre is a mean and needn't be a level. Weight in a distant band can pull a mark far out, and the centre too.", "Densities of states are of both spins, and are converged to about 5%, except beside narrow peaks and in dips. Those at the Fermi level are averaged over about 0.1 eV, so beside a steep edge they take in its tail.", "The rest of the states lies in shells that aren't named, such as most elements' outer s, or in no orbital, as between the atoms. Most metals' empty p shells aren't projected on, so their neighbours' counts and shares take in part of that weight.", "The d shell of Y is wide enough to take in part of the neighbours' states, so its weight in the filled states and at the Fermi level can be too high."], "structure": {"cell": {"a": 3.969, "b": 4.203, "c": 14.296}, "sites": [["Y", "2a", 0, 0, 0], ["Y", "2b", 0, 0.5, 0.2679], ["Ag", "2a", 0, 0, 0.5958], ["Si", "2a", 0, 0, 0.4277], ["Si", "2b", 0, 0.5, 0.6784], ["Si", "2b", 0, 0.5, 0.8392]], "relaxed_in": "r²SCAN", "starting_structure": "a guess, made by putting other elements into another crystal's structure, and relaxing or resizing it with learned potentials"}, "values": {"filled_shells": {"Y 4d": {"electrons_per_atom": 2.2, "centre_eV": -2.49, "lower_mark_eV": -7.7, "upper_mark_eV": -0.4}, "Ag 4d": {"electrons_per_atom": 9.7, "centre_eV": -6.05, "lower_mark_eV": -7.0, "upper_mark_eV": -4.7}, "Si 3p": {"electrons_per_atom": 3.1, "centre_eV": -3.69, "lower_mark_eV": -7.7, "upper_mark_eV": -1.1}}, "states_at_the_fermi_level_per_eV_per_atom": 0.31, "mean_states_per_eV_per_atom_in_ranges_from_the_fermi_level": {"−1.5 to 0 eV": 0.41, "−0.3 to 0 eV": 0.29, "0 to 0.3 eV": 0.35, "0 to 1.5 eV": 0.31}, "shares_at_the_fermi_level_percent": {"Y 4d": 55, "Si 3p": 25, "Ag 4d": 2, "the rest": 18}, "states_at_the_fermi_level_per_eV_per_atom_of_its_element": {"Y 4d": 0.51, "Ag 4d": 0.045, "Si 3p": 0.15}}, "ground_state": {"method": "r²SCAN", "program": "our DFT code", "energy_above_hull_meV_per_atom": 0, "magnetic_order": "none"}, "notes_on_the_results": {"notes": ["Within 1.5 eV of the Fermi level the density of states, per eV and atom and averaged over about 0.1 eV, is highest (0.60) at −0.55 eV. Within 1.5 eV of the Fermi level it is lowest (0.14) at +0.55 eV."]}, "run_times": {"this_property": ["Our DFT code, r²SCAN single point with density of states (6 atoms, 9×9×9 k-mesh, 17×17×17 k-mesh for the density of states): 26 s on 16 vCPUs (AMD EPYC)."]}}